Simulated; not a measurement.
{"series": "The ideal strength of 1T crystals in tension along [1 0 -1 0]", "what_changes": "the crystal", "about": "These values are gathered from the members' own records, and the series may have further members that aren't given here. A pair of members is compared in the methods that have both. The methods disagree on it if two put it in opposite orders, each by more than any stated margin, and it's otherwise too close to tell if one is within that margin. Signs are counted likewise. A percentage is null where the mean size is within the margin. Agreement between methods doesn't show that they're right.", "quantities": [{"quantity": "the peak stress, in GPa", "methods_and_checks": ["The ideal strength is the first peak of the true stress against the engineering strain, along a path that keeps the cell's periodicity and the symmetry that the load leaves. It is an upper bound for a crystal with no defects, and real ones usually fail far below it. Each functional followed its own path in VASP 6.6.1 (a patched build), but any value of HSE06's is an estimate from a single point. On the cases calculated so far, the main method missed its check against published measurements, most of them taken from abstracts or at second hand: the limit in tension should be at least the strength of the best whiskers, nanowires and sheets, and was 2.4 times that at the median of 31 axes. But it was over 10% below in 5, mostly fcc metals along [1 1 0], whose measurements are themselves doubtful. Over all, the order was right in 84% of the pairs whose measurements differ by over 30%. "], "members": [{"member": "1T-ZrS2", "note": "In r²SCAN+rVV10 the path becomes unstable at about 11.0% strain and 11.8 GPa, which is 72% of its highest stress, by a soft phonon at q = (0.5, 0, 0). Beyond that the crystal would leave this path. It may fail there, or turn into a less symmetric form that carries more, which wasn't followed.", "r2SCAN+rVV10": 16.3, "rev-vdW-DF2": 15.7, "optB88-vdW": 15.3, "HSE06": 16.3}, {"member": "1T-SnS2", "note": "In r²SCAN+rVV10 the path becomes unstable at about 12.5% strain and 10.1 GPa, which is 94% of its highest stress, by a soft phonon at q = (0.667, -0.333, 0). Beyond that the crystal would leave this path. It may fail there, or turn into a less symmetric form that carries more, which wasn't followed.", "r2SCAN+rVV10": 10.7, "rev-vdW-DF2": 9.82, "optB88-vdW": 9.35, "HSE06": 10.4}, {"member": "1T-HfS2", "note": "In r²SCAN+rVV10 the path becomes unstable at about 12.9% strain and 14.4 GPa, which is 80% of its highest stress, by a soft phonon at q = (0, 0.5, 0.5). Beyond that the crystal would leave this path. It may fail there, or turn into a less symmetric form that carries more, which wasn't followed.", "r2SCAN+rVV10": 18.1, "rev-vdW-DF2": 17.1, "optB88-vdW": 16.7, "HSE06": 17.7}], "agreement": {"margin": 0.2, "all methods": {"on_each_member's_sign": {"agree": 3, "disagree": 0}, "on_each_pair's_order": {"agree": 3, "disagree": 0}}, "rev-vdW-DF2 against r2SCAN+rVV10": {"on_each_member's_sign": {"agree": 3, "disagree": 0}, "on_each_pair's_order": {"agree": 3, "disagree": 0}, "mean_difference": -0.827, "mean_absolute_difference_as_percent_of_the_mean_size": 5.5, "mean_absolute_difference_in_changes_between_members_as_percent_of_their_mean_size": 5.4}, "optB88-vdW against r2SCAN+rVV10": {"on_each_member's_sign": {"agree": 3, "disagree": 0}, "on_each_pair's_order": {"agree": 3, "disagree": 0}, "mean_difference": -1.25, "mean_absolute_difference_as_percent_of_the_mean_size": 8.3, "mean_absolute_difference_in_changes_between_members_as_percent_of_their_mean_size": 5.4}, "HSE06 against r2SCAN+rVV10": {"on_each_member's_sign": {"agree": 3, "disagree": 0}, "on_each_pair's_order": {"agree": 3, "disagree": 0}, "mean_difference": -0.233, "mean_absolute_difference_as_percent_of_the_mean_size": 1.6, "mean_absolute_difference_in_changes_between_members_as_percent_of_their_mean_size": 5.4}}}, {"quantity": "the strain at the peak, in per cent", "methods_and_checks": ["The ideal strength is the first peak of the true stress against the engineering strain, along a path that keeps the cell's periodicity and the symmetry that the load leaves. It is an upper bound for a crystal with no defects, and real ones usually fail far below it. Each functional followed its own path in VASP 6.6.1 (a patched build), but any value of HSE06's is an estimate from a single point. On the cases calculated so far, the main method missed its check against published measurements, most of them taken from abstracts or at second hand: the limit in tension should be at least the strength of the best whiskers, nanowires and sheets, and was 2.4 times that at the median of 31 axes. But it was over 10% below in 5, mostly fcc metals along [1 1 0], whose measurements are themselves doubtful. Over all, the order was right in 84% of the pairs whose measurements differ by over 30%. "], "members": [{"member": "1T-ZrS2", "note": "In r²SCAN+rVV10 the path becomes unstable at about 11.0% strain and 11.8 GPa, which is 72% of its highest stress, by a soft phonon at q = (0.5, 0, 0). Beyond that the crystal would leave this path. It may fail there, or turn into a less symmetric form that carries more, which wasn't followed.", "r2SCAN+rVV10": 22.5, "rev-vdW-DF2": 22.5, "optB88-vdW": 22.5}, {"member": "1T-SnS2", "note": "In r²SCAN+rVV10 the path becomes unstable at about 12.5% strain and 10.1 GPa, which is 94% of its highest stress, by a soft phonon at q = (0.667, -0.333, 0). Beyond that the crystal would leave this path. It may fail there, or turn into a less symmetric form that carries more, which wasn't followed.", "r2SCAN+rVV10": 17.5, "rev-vdW-DF2": 17.5, "optB88-vdW": 17.5}, {"member": "1T-HfS2", "note": "In r²SCAN+rVV10 the path becomes unstable at about 12.9% strain and 14.4 GPa, which is 80% of its highest stress, by a soft phonon at q = (0, 0.5, 0.5). Beyond that the crystal would leave this path. It may fail there, or turn into a less symmetric form that carries more, which wasn't followed.", "r2SCAN+rVV10": 22.5, "rev-vdW-DF2": 22.5, "optB88-vdW": 22.5}], "agreement": {"margin": 2.0, "all methods": {"on_each_member's_sign": {"agree": 3, "disagree": 0}, "on_each_pair's_order": {"agree": 2, "disagree": 0, "too_close_to_tell": 1}}, "rev-vdW-DF2 against r2SCAN+rVV10": {"on_each_member's_sign": {"agree": 3, "disagree": 0}, "on_each_pair's_order": {"agree": 2, "disagree": 0, "too_close_to_tell": 1}, "mean_difference": 0.0, "mean_absolute_difference_as_percent_of_the_mean_size": 0.0, "mean_absolute_difference_in_changes_between_members_as_percent_of_their_mean_size": 0.0}, "optB88-vdW against r2SCAN+rVV10": {"on_each_member's_sign": {"agree": 3, "disagree": 0}, "on_each_pair's_order": {"agree": 2, "disagree": 0, "too_close_to_tell": 1}, "mean_difference": 0.0, "mean_absolute_difference_as_percent_of_the_mean_size": 0.0, "mean_absolute_difference_in_changes_between_members_as_percent_of_their_mean_size": 0.0}}}]}